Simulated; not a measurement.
{"material": "R-3c Al₂O₃(0001) on F-43m AlAs(111)A", "family": "junctions of semiconductors and insulators", "design": {"substrate": "AlAs", "film": "Al2O3", "fit": 1}, "method": "One abrupt interface between two stoichiometric slabs in vacuum, at 0 K, with the film strained to the substrate. Indices are on the axes of each space group's standard setting. Each crystal was relaxed beforehand in r²SCAN+rVV10 in VASP. The learned potential PET-MAD ranked its faces and endings, and with D3 chose the arrangement, and but for magnetic metals and some other magnets set the film's thinning and inner displacements and each slab's far face, which DFT holds as they are. r²SCAN+rVV10 in our DFT code (PAW, 480 eV, dipole correction) relaxed up to 6 Å on each side of the interface, and the same atoms of each slab alone, for up to three pairs of endings. The values are those of the pair with the highest work of separation less the cost of its two cuts, which is the potential's less what the bare slabs gain in DFT. Band edges are those of the unstrained bulk crystals in HSE06, plus any spin–orbit shift from r²SCAN in VASP, lined up by the atoms' potentials in each slab's middle, and followed to the interface along any field there.", "check_against_measurements": {"summary": "The valence offsets were compared with published measurements on 103 pairs, whatever face was measured, and the conduction offsets on 40, many of them derived from measured gaps. They were 0.91 and 0.93 eV off (root mean square). Half of the valence offsets were within 0.38 eV, but 19 missed by over 1 eV, and the worst by 3.9 eV. Sorted afterwards, those with a face that is said to be made neutral by a partly filled plane, or with a warning of a field, did no better than predicting no change, and those with a gap of over 6 eV were about 1.2 eV off. The work and the dipole are unchecked. About a fifth of the library was added after this comparison: most of its magnets, ordered alloys and semimetals, every crystal of over 24 atoms, and those with Pr, Nd or a noble gas.", "properties": {"valence offset": {"bar": "missed, with a mean error in a change of 0.92 eV, against a bar of 0.35 and 1.76 for predicting no change", "least_change_taken_as_resolved": "0.95 eV"}, "conduction offset": {"bar": "missed, with a mean error in a change of 0.70 eV, against a bar of 0.35 and 1.42 for predicting no change", "least_change_taken_as_resolved": "0.95 eV"}}}, "known_limit": "Our DFT code often warns that a k-mesh, which is shifted off Γ, lacks the crystal's symmetry. For 107 bulk crystals with that warning, the HSE06 gaps were within 0.1 eV of VASP's. Its effect on the slabs is untested.", "warnings": ["Nothing tests how far the two crystals would react in time, or whether this interface could be grown. Other faces, endings or oxygen contents can give very different values."], "caution": "Some of these results are doubtful; see the notes after them.", "substrate": {"formula": "AlAs", "space_group": "F-43m", "lattice_lengths_A": [5.667, 5.667, 5.667], "face": "(111)A", "cells_in_the_ending": 4, "outer_planes_before_relaxing": "Al₃, As₄ at 0.8 Å", "on_the_relaxed_bare_face": "each element's outermost atom lies at a depth of 0.0 Å for Al and 0.0 Å for As", "hse06_gap_eV": 1.98, "r2scan_rvv10_gap_without_spin_orbit_coupling_eV": 1.76, "spin_orbit_coupling_included": true, "bare_ionisation_energy_eV": 5.02, "bare_electron_affinity_eV": 3.04}, "film": {"formula": "Al2O3", "space_group": "R-3c", "lattice_lengths_A": [4.749, 4.749, 12.952], "face": "(0001)", "cells_in_the_ending": 1, "outer_planes_before_relaxing": "Al, O₃ at 0.8 Å, Al at 1.7 Å, Al at 2.2 Å", "on_the_relaxed_bare_face": "each element's outermost atom lies at a depth of 0.0 Å for Al and 0.2 Å for O", "note": "The lattice lengths are the unstrained crystal's, and the bare levels the strained film's.", "hse06_gap_eV": 8.2, "r2scan_rvv10_gap_without_spin_orbit_coupling_eV": 7.18, "spin_orbit_coupling_included": false, "bare_ionisation_energy_eV": 7.01, "bare_electron_affinity_eV": -1.19}, "fit": "3 cells of Al₂O₃(0001) on 4 of AlAs(111)A, with [1-100] along [10-1], in 55.6 Å² and 176 atoms; the film is strained by −2.6% and −2.6% in the plane and +1.4% along its normal", "values": {"valence_offset_eV": -3.5, "conduction_offset_eV": 2.72, "work_of_separation_J_per_m2": 1.43, "shortest_distance_across_A": 1.88, "interface_dipole_eV": -1.51, "alignment": "straddling (type I), with the lower conduction edge in AlAs and the higher valence edge in AlAs"}, "standard_errors": {}, "definitions": {"valence_offset_eV": "The film's valence edge less the substrate's.", "conduction_offset_eV": "The film's conduction edge less the substrate's.", "work_of_separation_J_per_m2": "The energy to part the interface into two relaxed slabs, with the film still strained.", "shortest_distance_across_A": "The shortest distance between an atom of the substrate and one of the film.", "interface_dipole_eV": "How far joining raises the film's levels against the substrate's, from where a common vacuum level puts them."}, "search": ["the learned potential PET-MAD, with D3's dispersion, relaxed 32 placings of 2 pairs of endings, and has a work of separation of 1.32 J/m² for this one", "AlAs(111)A is made neutral by a partly filled outer plane, and ends, before relaxing and in 4 cells of its face, in Al₃, As₄ at 0.8 Å", "Al₂O₃ ends, before relaxing and in one cell of its face, in Al, O₃ at 0.8 Å, Al at 1.7 Å, Al at 2.2 Å"], "other_endings": ["in the same DFT with AlAs ending in As, Al₄ at 2.5 Å, which ranks 1.20 J/m² behind: valence offset −0.08 eV, conduction offset +6.13 eV, dipole +0.88 eV and work of separation 0.40 J/m², with a bare ionisation energy of 6.04 eV for AlAs and Al–As nearest across (its joined cell's furthest atom, of As, moved 2.44 Å; less sure, for a field in a slab, states deep in a bare slab's gap, a rearranged joined cell and a rearranged bare slab)"], "bonding": "shortest distance across 1.88 Å (O–Al, the film's atom first); contacts within 1.17 times their covalent radii and 0.7 Å of both atoms' shortest: O–Al 9.0 per nm² at 1.88–2.07 Å, Al–As 7.2 per nm² at 2.40–2.74 Å, Al–Al 1.8 per nm² at 2.75 Å", "structure": {"cell_A": [[8.015, 0.0, 0.0], [4.007, 6.941, 0.0], [0.0, 0.0, 53.76]], "symbols": "Al As As As As Al Al Al Al As As As As Al Al Al Al As As As As Al Al Al Al As As As As Al Al Al Al As As As As Al Al Al Al As As As As Al Al Al Al As As As As Al Al Al Al O O O Al Al O O O Al Al O O O Al Al O O O Al Al O O O Al Al O O O Al Al O O O Al Al O O O Al Al O O O Al Al O O O Al Al O O O Al Al O O O Al Al O O O Al Al O O O Al Al O O O Al Al O O O Al Al O O O Al Al O O O Al Al O O O Al Al O O O Al Al O O O Al Al O O O Al Al O O O Al Al O O O Al", "substrate_atoms": 56, "positions_from_the_learned_potential_A": [[8.01, 4.64, 7.44], [4.01, 2.32, 8.2], [6.1, 5.73, 8.44], [8.01, 2.43, 8.43], [9.92, 5.73, 8.43], [8.01, 0.01, 8.94], [2.15, 3.39, 9.32], [4.01, 0.18, 9.32], [5.86, 3.38, 9.32], [6.01, 3.47, 11.74], [4.01, 0.01, 11.75], [2.01, 3.47, 11.74], [0.0, 0.0, 11.51], [2.0, 1.16, 12.49], [4.01, 4.63, 12.49], [6.01, 1.16, 12.49], [8.01, 4.63, 12.49], [8.01, 4.63, 14.95], [6.01, 1.16, 14.95], [4.01, 4.63, 14.95], [2.0, 1.16, 14.95], [4.01, 2.31, 15.77], [6.01, 5.78, 15.77], [8.01, 2.31, 15.77], [10.02, 5.78, 15.77], [10.02, 5.78, 18.22], [8.01, 2.31, 18.22], [6.01, 5.78, 18.22], [4.01, 2.31, 18.22], [6.01, 3.47, 19.04], [4.01, 0.0, 19.04], [2.0, 3.47, 19.04], [8.01, 0.0, 19.04], [0.0, 0.0, 21.49], [2.0, 3.47, 21.49], [4.01, 0.0, 21.49], [6.01, 3.47, 21.49], [8.01, 4.63, 22.31], [6.01, 1.16, 22.31], [4.01, 4.63, 22.31], [2.0, 1.16, 22.31], [1.97, 1.07, 24.77], [4.03, 4.7, 24.77], [6.0, 1.17, 24.75], [8.07, 4.58, 24.77], [10.01, 5.82, 25.62], [8.0, 2.27, 25.61], [6.11, 5.7, 25.69], [3.95, 2.35, 25.32], [3.84, 2.48, 27.78], [5.95, 5.75, 28.19], [7.95, 2.12, 28.04], [10.05, 6.01, 28.06], [9.75, 3.66, 28.65], [3.93, 0.18, 28.65], [5.96, 3.33, 28.79], [3.62, 2.54, 46.32], [3.66, 4.19, 46.08], [2.17, 1.75, 46.08], [9.04, 3.99, 46.08], [10.3, 4.85, 45.15], [4.96, 0.23, 44.9], [3.54, 5.57, 43.89], [9.05, 5.58, 43.89], [2.28, 3.41, 43.89], [3.62, 2.54, 43.0], [10.3, 4.85, 42.57], [2.38, 1.83, 41.69], [4.86, 1.83, 41.69], [3.62, 3.97, 41.69], [8.96, 2.54, 40.82], [3.62, 2.54, 40.37], [2.18, 3.25, 39.51], [3.72, 0.94, 39.51], [8.96, 5.74, 39.51], [10.3, 4.85, 38.64], [4.96, 4.85, 38.19], [9.06, 4.14, 37.32], [3.52, 4.14, 37.32], [10.3, 6.28, 37.32], [3.62, 2.54, 36.45], [10.3, 4.85, 36.0], [4.85, 3.25, 35.13], [2.38, 3.25, 35.13], [3.62, 1.11, 35.13], [8.96, 2.55, 34.26], [3.63, 2.54, 33.81], [3.69, 4.1, 32.87], [2.23, 1.83, 32.87], [9.0, 3.97, 32.91], [10.31, 4.91, 31.95], [4.93, 4.86, 31.7], [3.58, 5.56, 30.8], [9.04, 5.6, 30.84], [2.18, 3.35, 30.52], [3.66, 2.51, 30.21], [7.63, 0.23, 46.32], [7.67, 1.88, 46.08], [10.18, 6.37, 46.08], [5.03, 1.68, 46.08], [6.29, 2.54, 45.15], [4.96, 4.85, 44.9], [7.55, 3.26, 43.89], [5.04, 3.27, 43.89], [6.29, 1.09, 43.89], [7.63, 0.23, 43.0], [6.29, 2.54, 42.57], [10.4, 6.45, 41.69], [4.86, 6.46, 41.69], [7.63, 1.65, 41.69], [4.96, 0.23, 40.82], [7.63, 0.23, 40.37], [6.19, 0.94, 39.51], [3.72, 5.57, 39.51], [4.96, 3.43, 39.51], [6.29, 2.54, 38.64], [8.96, 2.54, 38.19], [5.06, 1.83, 37.32], [7.53, 1.83, 37.32], [6.29, 3.97, 37.32], [7.63, 0.23, 36.45], [6.29, 2.54, 36.0], [0.85, 0.94, 35.13], [6.39, 0.94, 35.13], [3.62, 5.74, 35.13], [4.95, 0.22, 34.27], [7.62, 0.23, 33.83], [7.73, 1.84, 32.97], [10.2, 6.45, 32.98], [4.94, 1.69, 32.86], [6.34, 2.51, 31.95], [8.95, 2.51, 31.65], [7.58, 3.29, 30.79], [5.13, 3.35, 30.58], [6.32, 1.06, 30.78], [7.67, 0.2, 29.99], [7.63, 4.85, 46.32], [7.67, 6.51, 46.08], [6.18, 4.06, 46.08], [5.03, 6.31, 46.08], [2.28, 0.23, 45.15], [8.96, 2.54, 44.9], [3.54, 0.95, 43.89], [1.03, 0.95, 43.89], [6.29, 5.72, 43.89], [7.63, 4.85, 43.0], [2.28, 0.23, 42.57], [6.39, 4.14, 41.69], [8.86, 4.14, 41.69], [7.63, 6.28, 41.69], [4.96, 4.85, 40.82], [7.63, 4.85, 40.37], [6.19, 5.57, 39.51], [7.73, 3.25, 39.51], [0.95, 1.11, 39.51], [2.28, 0.23, 38.64], [4.96, 0.23, 38.19], [5.06, 6.45, 37.32], [7.53, 6.46, 37.32], [2.28, 1.65, 37.32], [7.63, 4.85, 36.45], [2.28, 0.23, 36.0], [8.86, 5.57, 35.13], [6.39, 5.57, 35.13], [7.63, 3.43, 35.13], [4.96, 4.86, 34.28], [7.63, 4.85, 33.78], [7.71, 6.5, 32.96], [6.17, 4.08, 32.96], [4.95, 6.27, 33.02], [2.21, 0.2, 32.02], [5.01, 0.23, 31.67], [3.71, 0.81, 30.48], [1.04, 0.96, 30.81], [6.27, 5.71, 30.99], [7.58, 4.93, 30.29]], "relaxed_positions_A": [[8.01, 4.64, 7.44], [4.01, 2.32, 8.2], [6.1, 5.73, 8.44], [8.01, 2.43, 8.43], [9.92, 5.73, 8.43], [8.01, 0.01, 8.94], [2.15, 3.39, 9.32], [4.01, 0.18, 9.32], [5.86, 3.38, 9.32], [6.01, 3.47, 11.74], [4.01, 0.01, 11.75], [2.01, 3.47, 11.74], [0.0, 0.0, 11.51], [2.0, 1.16, 12.49], [4.01, 4.63, 12.49], [6.01, 1.16, 12.49], [8.01, 4.63, 12.49], [8.01, 4.63, 14.95], [6.01, 1.16, 14.95], [4.01, 4.63, 14.95], [2.0, 1.16, 14.95], [4.01, 2.31, 15.77], [6.01, 5.78, 15.77], [8.01, 2.31, 15.77], [10.02, 5.78, 15.77], [10.02, 5.78, 18.22], [8.01, 2.31, 18.22], [6.01, 5.78, 18.22], [4.01, 2.31, 18.22], [6.01, 3.47, 19.04], [4.01, 0.0, 19.04], [2.0, 3.47, 19.04], [8.01, 0.0, 19.04], [0.0, 0.0, 21.49], [2.0, 3.47, 21.49], [4.01, 0.0, 21.49], [6.01, 3.47, 21.49], [8.01, 4.63, 22.31], [6.01, 1.16, 22.31], [4.01, 4.63, 22.31], [2.0, 1.16, 22.31], [2.01, 1.09, 24.78], [4.06, 4.71, 24.77], [6.01, 1.19, 24.74], [8.08, 4.61, 24.77], [10.04, 5.84, 25.61], [8.03, 2.29, 25.58], [6.12, 5.72, 25.74], [3.98, 2.37, 25.41], [4.1, 2.6, 27.89], [5.95, 5.69, 28.22], [8.15, 2.06, 27.98], [10.0, 6.07, 28.04], [9.83, 3.7, 28.62], [3.79, 0.26, 28.55], [6.28, 2.58, 29.42], [3.57, 2.55, 46.32], [3.61, 4.21, 46.08], [2.12, 1.76, 46.08], [8.99, 4.01, 46.07], [10.25, 4.87, 45.15], [4.91, 0.24, 44.9], [3.49, 5.59, 43.89], [9.0, 5.59, 43.89], [2.24, 3.42, 43.89], [3.57, 2.55, 43.0], [10.25, 4.87, 42.57], [2.34, 1.84, 41.69], [4.81, 1.84, 41.69], [3.57, 3.98, 41.69], [8.92, 2.55, 40.82], [3.57, 2.55, 40.37], [2.14, 3.27, 39.51], [3.67, 0.95, 39.5], [8.92, 5.76, 39.5], [10.25, 4.87, 38.64], [4.91, 4.87, 38.19], [9.02, 4.15, 37.32], [3.47, 4.16, 37.32], [10.25, 6.29, 37.32], [3.57, 2.55, 36.45], [10.25, 4.87, 36.0], [4.81, 3.27, 35.13], [2.34, 3.27, 35.13], [3.57, 1.13, 35.13], [8.92, 2.56, 34.26], [3.57, 2.55, 33.81], [3.63, 4.12, 32.89], [2.18, 1.84, 32.86], [8.93, 3.97, 32.89], [10.25, 4.9, 31.91], [4.88, 4.88, 31.72], [3.54, 5.53, 30.79], [8.96, 5.59, 30.81], [2.11, 3.37, 30.52], [3.59, 2.53, 30.24], [7.58, 0.24, 46.32], [7.62, 1.89, 46.08], [10.14, 6.39, 46.08], [4.99, 1.69, 46.07], [6.25, 2.55, 45.15], [4.91, 4.87, 44.9], [7.5, 3.27, 43.89], [5.0, 3.28, 43.89], [6.24, 1.11, 43.89], [7.58, 0.24, 43.0], [6.25, 2.55, 42.57], [10.35, 6.47, 41.69], [4.81, 6.47, 41.69], [7.58, 1.67, 41.69], [4.91, 0.24, 40.82], [7.58, 0.24, 40.37], [6.14, 0.95, 39.51], [3.67, 5.58, 39.5], [4.91, 3.44, 39.5], [6.25, 2.55, 38.64], [8.92, 2.55, 38.19], [5.01, 1.84, 37.32], [7.48, 1.84, 37.32], [6.25, 3.98, 37.32], [7.58, 0.24, 36.45], [6.25, 2.55, 36.0], [0.8, 0.95, 35.13], [6.35, 0.95, 35.13], [3.57, 5.76, 35.13], [4.9, 0.23, 34.25], [7.58, 0.23, 33.82], [7.68, 1.84, 32.95], [10.17, 6.48, 32.92], [4.91, 1.67, 32.89], [6.27, 2.57, 32.1], [8.88, 2.5, 31.62], [7.47, 3.28, 30.74], [5.06, 3.28, 30.78], [6.28, 1.11, 30.59], [7.77, 0.07, 29.83], [7.58, 4.87, 46.32], [7.62, 6.52, 46.08], [6.13, 4.08, 46.08], [4.99, 6.32, 46.07], [2.24, 0.24, 45.15], [8.92, 2.55, 44.9], [3.49, 0.96, 43.89], [0.99, 0.97, 43.89], [6.24, 5.73, 43.89], [7.58, 4.87, 43.0], [2.24, 0.24, 42.57], [6.35, 4.15, 41.69], [8.82, 4.16, 41.69], [7.58, 6.29, 41.69], [4.91, 4.87, 40.82], [7.58, 4.87, 40.37], [6.14, 5.58, 39.51], [7.68, 3.27, 39.5], [0.9, 1.13, 39.5], [2.24, 0.24, 38.64], [4.91, 0.24, 38.19], [5.01, 6.47, 37.32], [7.48, 6.47, 37.32], [2.24, 1.67, 37.32], [7.58, 4.87, 36.45], [2.24, 0.24, 36.0], [8.82, 5.58, 35.13], [6.35, 5.58, 35.13], [7.58, 3.44, 35.13], [4.92, 4.87, 34.29], [7.59, 4.88, 33.79], [7.68, 6.51, 32.96], [6.13, 4.11, 33.01], [4.91, 6.28, 33.02], [2.19, 0.2, 31.99], [4.97, 0.23, 31.62], [3.62, 0.83, 30.54], [0.97, 0.94, 30.81], [6.23, 5.67, 31.0], [7.5, 4.97, 30.12]], "largest_force_eV_per_A": 0.043}, "notes_on_the_results": {"warnings": ["AlAs's bare levels, and so the dipole, are those of its partly filled plane, and may be far from a real surface's. So may the line-up, where the crystals hardly bond."]}, "run_times": ["structure search with the learned potential PET-MAD and D3 (176 atoms): 527 s on 16 vCPUs (AMD EPYC).", "r²SCAN+rVV10 potentials and edges of a bulk crystal in our DFT code, 2 runs (2 to 10 atoms): 4 to 8 s each on 16 vCPUs (AMD EPYC).", "HSE06 band edges of a bulk crystal in our DFT code, 2 runs (2 to 10 atoms): 6 to 20 s each on 16 vCPUs (AMD EPYC, Intel Xeon).", "r²SCAN+rVV10 relaxation of a slab in our DFT code, 5 runs (56 to 176 atoms): 42 to 214 s each on 16 vCPUs (AMD EPYC, Intel Xeon).", "r²SCAN+rVV10 single point of a slab in our DFT code, 5 runs (56 to 176 atoms): 39 to 980 s each on 16 vCPUs (AMD EPYC, Intel Xeon)."]}